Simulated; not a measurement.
{"property": "local vibrational modes of a defect", "host": "bixbyite Sc₂O₃", "formula": "Sc2O3", "defect": "N on a site of O paired with a vacancy of Sc", "symbol": "N_O–v_Sc", "charge": "-3", "space_group_of_the_host": "Ia-3", "series": ["Local modes of N on a site of O paired with another defect, in bixbyite Sc₂O₃", "Local modes of N_O–v_Sc in bixbyite Sc₂O₃, by charge", "Local modes of N_O–v_Sc(-3) across hosts"], "method": "Every value is calculated by DFT, and not measured, in the plane-wave PAW program VASP 6.6.1, and is in the meta-GGA r²SCAN unless it's under another method's name. The cell has 80 sites, on the lattice of r²SCAN in our DFT code, with one mean-value k-point, a cutoff of 500 eV and the PAW files N_GW_new, O_GW_new and Sc_sv_GW. Its charge has a uniform background, and its forces no correction for that. Each run began with a rough one in PBEsol, from neutral atoms, whose mismatch in charge can set off a BRMIX warning there. The form and spin that it starts from were the lowest at this charge in HSE06, in a search of many sites, shapes and spins in our DFT code, on an earlier build, in which this charge is stable for some Fermi levels. That leaves out states whose carrier spreads into the host's bands. Such a search misses a lower form in about 4% of cases. r²SCAN relaxed that start, and moved the light atom (N#1) by ±0.02 Å along three axes. The other force constants began as the perfect supercell's in r²SCAN, with guessed springs for new bonds. Those that a local mode needs were then calculated, by further moves along it, until at least 95% of it lay along calculated moves. That analysis is by our own code. To compare methods, the screened hybrid HSE06 and the GGAs PBEsol and RPBE were each set to relax the defect in that cell, and to move it there along the highest of those modes, up to three (only the highest of a degenerate set), allowing for a small change in their shape. All keep that one lattice. Each method's own would change its values. There is no dispersion term, spin–orbit coupling, temperature or zero-point expansion of the lattice.", "lab_check": "For modes of heavier atoms, r²SCAN passed a check against 45 measured lines in semiconductors, with none in an oxide. It found no mode for one. Its harmonic values of the rest were 2.0% off on average and 9% at worst, and its changes between defects in one host were 8% off, with the right sign in 269 of the 270 that were over 3%. HSE06 was about 2% off, and PBEsol and RPBE 3 to 4% too low. Over both H and heavier atoms, 45 isotope shifts were 4.6% off. Most of the measured lines were read in abstracts, reviews and tables, and no mode in a gap of the host's bands was among them.", "known_error": "In 95 defects in oxides, nitrides and other crystals with wide gaps, a cell of about twice this size changed local modes by 0.5% on average and 2.6% at most, but for one that relaxed otherwise. A 2×2×2 k-mesh changed those of about 120 defects by 0.2% on average and 3% at most. Harder PAW files at 950 eV changed 115 defects' modes by 0.5% on average and 7% at most. Moving every atom changed three defects' by at most 0.2%. A mode near a band's edge can count as local in one cell and not in another, and one can be missed if it's weakly localised, above all in a gap, or if it lies mostly on a displaced neighbour. Under 1,000 cm⁻¹ HSE06's values, which come from its forces, are now and then rough. ", "definitions": "A local mode here lies outside the perfect crystal's phonon bands (over 1% above their top, or in a gap and 2.5% clear of them), and has at least 30% of its kinetic energy on the light atoms and their neighbours. The defect's other atoms may have modes of their own, which are given apart, and only where they were calculated and lie over 2% above the bands. The point group is that of the atoms within about 3 Å of the defect, to 0.05 Å. Modes that it makes degenerate are given as one, at their mean, since the cell's shape and its k-points can split them, and can lower the point group too. Wavenumbers are harmonic unless they're called anharmonic, and are for each element's commonest isotope. Whether a mode shows in infrared absorption or Raman scattering isn't calculated. A light atom's force constants and own wavenumbers are with every other atom held, along its three principal axes, and aren't lines of a spectrum. Its quartiles are those of the wavenumbers among which its kinetic energy along that axis is shared once all atoms move. Inside the host's bands these are rough, since they rest mostly on the perfect crystal's force constants, and are no sharp lines. A small v is a vacancy.", "structure_in_r²SCAN": {"shape": "One N lies on a 4-fold site of O, with 3 Sc at 2.06 to 2.13 Å and 1 O at 2.67 Å. A 6-fold site of Sc is empty, 2.38 Å from the N.", "point_group": "C1", "atoms_Å": {"N#1": "0.000 0.000 0.000", "Sc#2": "-0.815 -0.851 -1.686", "Sc#3": "1.650 -0.519 1.190", "Sc#4": "-0.797 1.581 1.179", "O#5": "0.387 0.153 -2.988", "O#6": "0.399 2.992 0.469"}, "largest_force_left_eV/Å": 0.01}, "electrons_in_r²SCAN": {"net_spin_μB": 1, "moments_in_the_atoms'_spheres_μB": {"N#1": 0.6}, "least_gap_within_one_spin_at_the_k_point_eV": 2.31, "energies_of_other_net_spins_above_it_unrelaxed_eV": {"3 μB": 4.32}}, "top_of_the_host's_phonon_bands_in_r²SCAN": "703 cm⁻¹, from the force constants of a perfect cell of 160 sites. Those lack the long-range field of the longest longitudinal optical waves, which may lie higher, or in a gap. Without that field a gap among the optical bands can also close, and a mode in it then isn't listed.", "local_modes": [{"r²SCAN_wavenumber_cm⁻¹": 723, "degeneracy": 1, "lies": "3% above the host's phonon bands, but so near them that the longest longitudinal optical waves, which the cell lacks, may reach it", "motion": "It mainly stretches Sc#2–N#1.", "shares_of_its_kinetic_energy": {"N#1": 0.3, "O#5": 0.08, "O#6": 0.07, "Sc#2": 0.04}, "moves_for_a_longest_of_1": {"N#1": "0.36 0.35 0.86", "Sc#2": "-0.07 -0.05 -0.17", "Sc#3": "-0.03 -0.01 -0.06", "Sc#4": "0.03 0.00 -0.05", "O#5": "0.37 -0.30 -0.07", "O#6": "-0.30 -0.35 0.01"}, "changes_of_bonds_with_those_moves": {"N#1–Sc#2": 1.19, "N#1–Sc#3": -0.75, "N#1–Sc#4": -0.64}, "direction_of_N#1's_move": "25° from a ⟨111⟩ direction", "isotopes_in_r²SCAN": [{"change": "¹⁵N in place of ¹⁴N at N#1", "wavenumber_cm⁻¹": 718, "shift_cm⁻¹": -5.4}], "by_method_cm⁻¹": {"r²SCAN": 723, "HSE06": 727, "PBEsol": 696, "RPBE": 715}, "methods'_range_as_%_of_their_mean": 4.2}], "modes_above_the_bands_on_the_defect's_other_atoms": [{"r²SCAN_wavenumber_cm⁻¹": 731, "atom_with_the_largest_share": "O (23%), 3.0 Å from the nearest light atom, with Sc at 1.97 Å, Sc at 1.99 Å and Sc at 2.04 Å"}], "light_atoms_in_r²SCAN": [{"atom": "N#1", "neighbours_Å": {"Sc#2": 2.057, "Sc#3": 2.1, "Sc#4": 2.127}, "principal_axes": [{"axis": "0.39 0.33 0.86", "force_constant_eV/Å²": 20.4, "own_wavenumber_cm⁻¹": 630, "quartiles_cm⁻¹": [550, 680, 720]}, {"axis": "-0.71 0.70 0.06", "force_constant_eV/Å²": 10.6, "own_wavenumber_cm⁻¹": 454, "quartiles_cm⁻¹": [390, 460, 490]}, {"axis": "0.58 0.64 -0.50", "force_constant_eV/Å²": 4.42, "own_wavenumber_cm⁻¹": 293, "quartiles_cm⁻¹": [250, 260, 290]}]}], "bonds_by_method_Å": {"mean from N#1 to Sc#2, Sc#3 and Sc#4": {"r²SCAN": 2.095, "HSE06": 2.098, "PBEsol": 2.093, "RPBE": 2.085}}, "host_crystal": {"primitive_cell_Å": ["4.9169 4.9169 4.9169", "4.9169 -4.9169 -4.9169", "-4.9169 4.9169 -4.9169"], "supercell_matrices": {"80 sites": [[1, 0, 1], [0, 1, 1], [-1, -1, 0]]}}, "run_times": ["r²SCAN relaxation, force constants and local modes, in VASP, in the small cell (79 atoms): 15,780 s on 16 vCPUs (AMD EPYC).", "HSE06 relaxation and displacements, in VASP, in the small cell (79 atoms): 4,494 s on 32 vCPUs (Intel Xeon).", "PBEsol relaxation and displacements, in VASP, in the small cell (79 atoms): 1,007 s on 16 vCPUs (AMD EPYC).", "RPBE relaxation and displacements, in VASP, in the small cell (79 atoms): 1,035 s on 16 vCPUs (Intel Xeon).", "r²SCAN single point at another spin, in VASP, in the small cell (79 atoms): 894 s on 16 vCPUs (AMD EPYC)."]}